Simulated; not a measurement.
{"series": "Adsorption of compounds of Mo on fluorinated rutile TiO₂(110), with 5.2 terminal F and 5.2 bridging F per nm²", "what_changes": "the ligands", "about": "These values are gathered from the members' own records, and the series may have further members that aren't given here. A pair of members is compared in the methods that have both. The methods disagree on it if two put it in opposite orders, each by more than any stated margin, and it's otherwise too close to tell if one is within that margin. Signs are counted likewise. A percentage is null where the mean size is within the margin. Agreement between methods doesn't show that they're right.", "quantities": [{"quantity": "adsorption energy, in eV", "methods_and_checks": ["Plane-wave PAW DFT, with one adsorbate in a periodic slab's cell. A learned potential proposed the poses, r²SCAN+rVV10 relaxed the best, and the other functionals took its lowest structure, which they relaxed again on metals and left as it was elsewhere, so another form may be lower in them. Each value is for the lowest structure found in which the adsorbate stays whole, counted from the clean slab and the free adsorbate, and is negative for binding. A member that reacted in every start, or in effect in its lowest structure, is missing. Reactions weren't searched for and no barrier was calculated, so a member with no remark on a lower product may be only metastable too. Members can also differ in their cell, as each one's coverage shows, and unlike surfaces in their slab's thickness and in how fully they're ended."], "members": [{"member": "MoO2Cl2", "note": "0.9 per nm²; O bonded to the surface's Ti at 1.92 Å; counted from a metastable form of the clean slab; its class is unchecked against measurements", "r²SCAN+rVV10": -0.61, "rev-vdW-DF2": -0.31, "RPBE-D3": -0.21, "HSE06-D3": -0.6, "ωB97M-V": -0.45}, {"member": "MoCl5", "note": "0.9 per nm²; Mo bonded to the surface's F at 2.20 Å; counted from a metastable form of the clean slab; its class is unchecked against measurements; its own record has a doubt", "r²SCAN+rVV10": -0.71, "rev-vdW-DF2": -0.67, "RPBE-D3": -0.64, "HSE06-D3": -0.61}, {"member": "MoF6", "note": "0.9 per nm²; no bond to the surface; counted from a metastable form of the clean slab; its class is unchecked against measurements", "r²SCAN+rVV10": -0.34, "rev-vdW-DF2": -0.2, "RPBE-D3": -0.28, "HSE06-D3": -0.4, "ωB97M-V": -0.32}, {"member": "Mo(CO)6", "note": "0.9 per nm²; no bond to the surface; counted from a metastable form of the clean slab; its class is unchecked against measurements; its own record has a doubt", "r²SCAN+rVV10": -0.5, "rev-vdW-DF2": -0.37, "RPBE-D3": -0.45, "HSE06-D3": -0.59}], "agreement": {"margin": 0.05, "all methods": {"on_each_member's_sign": {"agree": 4, "disagree": 0}, "on_each_pair's_order": {"agree": 2, "disagree": 2, "too_close_to_tell": 2}}, "rev-vdW-DF2 against r²SCAN+rVV10": {"on_each_member's_sign": {"agree": 4, "disagree": 0}, "on_each_pair's_order": {"agree": 5, "disagree": 1}, "mean_difference": 0.152, "mean_absolute_difference_as_percent_of_the_mean_size": 28.2, "mean_absolute_difference_in_changes_between_members_as_percent_of_their_mean_size": 64.8}, "RPBE-D3 against r²SCAN+rVV10": {"on_each_member's_sign": {"agree": 4, "disagree": 0}, "on_each_pair's_order": {"agree": 4, "disagree": 2}, "mean_difference": 0.145, "mean_absolute_difference_as_percent_of_the_mean_size": 26.9, "mean_absolute_difference_in_changes_between_members_as_percent_of_their_mean_size": 86.9}, "HSE06-D3 against r²SCAN+rVV10": {"on_each_member's_sign": {"agree": 4, "disagree": 0}, "on_each_pair's_order": {"agree": 3, "disagree": 0, "too_close_to_tell": 3}, "mean_difference": -0.01, "mean_absolute_difference_as_percent_of_the_mean_size": 12.0, "mean_absolute_difference_in_changes_between_members_as_percent_of_their_mean_size": 52.5}, "ωB97M-V against r²SCAN+rVV10": {"on_each_member's_sign": {"agree": 2, "disagree": 0}, "on_each_pair's_order": {"agree": 1, "disagree": 0}, "mean_difference": 0.09, "mean_absolute_difference_as_percent_of_the_mean_size": 18.9, "mean_absolute_difference_in_changes_between_members_as_percent_of_their_mean_size": 51.9}}}]}